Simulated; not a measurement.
{"formula": "Pd7Te4", "space_group": "P2_12_12", "property": "orbital make-up of the electronic states", "method": {"name": "r²SCAN, with Löwdin's projections of the states", "program": "our DFT code", "known_error": "In our tests on 61 crystals, our DFT code and VASP agreed within 0.05 eV on a centre and 1 point on a share nine times in ten, but another choice of orbitals often changes a share by 10 to 60% of itself, and typically moves a centre by 0.1 eV, or by 0.3 for an early metal's d and 0.7 for a metal's p."}, "notes": ["Our DFT code projects the states on free atoms' orbitals, made orthogonal by Löwdin's method, and our own script averages over energy, so counts and shares are approximate.", "A shell's centre is the mean energy of the middle 80% of its filled states, over all its element's atoms, and its marks are the means around their 10% and 90% points. Its count includes its share of the bonds, so a formally empty shell has one too.", "Energies are from the Fermi level, and states are counted down to −12 eV, or −17 for Te 5s and Te 5p. A shell may have gaps between its marks, so its centre is a mean and needn't be a level. Weight in a distant band can pull a mark far out, and the centre too.", "Densities of states are of both spins, and are converged to about 5%, except beside narrow peaks and in dips. Those at the Fermi level are averaged over about 0.1 eV, so beside a steep edge they take in its tail.", "The rest of the states lies in shells that aren't named, such as most elements' outer s, or in no orbital, as between the atoms. Most metals' empty p shells aren't projected on, so their neighbours' counts and shares take in part of that weight.", "These states are calculated without spin–orbit coupling, which would split Te 5p."], "values": {"filled_shells": {"Pd 4d": {"electrons_per_atom": 9.3, "centre_eV": -2.72, "lower_mark_eV": -4.7, "upper_mark_eV": -1.2}, "Te 5s": {"electrons_per_atom": 1.8, "centre_eV": -12.14, "lower_mark_eV": -13.0, "upper_mark_eV": -6.3}, "Te 5p": {"electrons_per_atom": 4.0, "centre_eV": -4.1, "lower_mark_eV": -6.2, "upper_mark_eV": -0.8}}, "states_at_the_fermi_level_per_eV_per_atom": 0.45, "mean_states_per_eV_per_atom_in_ranges_from_the_fermi_level": {"−1.5 to 0 eV": 0.84, "−0.3 to 0 eV": 0.47, "0 to 0.3 eV": 0.35, "0 to 1.5 eV": 0.38}, "shares_at_the_fermi_level_percent": {"Pd 4d": 49, "Te 5p": 38, "Te 5s": 3, "the rest": 10}, "states_at_the_fermi_level_per_eV_per_atom_of_its_element": {"Pd 4d": 0.35, "Te 5s": 0.037, "Te 5p": 0.47}}, "structure": {"cell": {"a": 7.058, "b": 10.518, "c": 5.885}, "sites": [["Pd", "2a", 0, 0, 0.1772], ["Pd", "4c", 0.0845, 0.2301, 0.4848], ["Pd", "4c", 0.135, 0.6311, 0.8316], ["Pd", "4c", 0.1824, 0.4207, 0.1418], ["Te", "2a", 0, 0, 0.6633], ["Te", "2b", 0, 0.5, 0.5004], ["Te", "4c", 0.1825, 0.7768, 0.1776]], "relaxed_in": "r²SCAN", "starting_structure": "a guess, made by putting other elements into another crystal's structure, and relaxing or resizing it with learned potentials"}, "ground_state": {"method": "r²SCAN", "program": "our DFT code", "energy_above_hull_meV_per_atom": 77, "magnetic_order": "none"}, "notes_on_the_results": {"notes": ["Within 1.5 eV of the Fermi level the density of states, per eV and atom and averaged over about 0.1 eV, is highest (1.71) at the lower end of that range. Within 1.5 eV of the Fermi level it is lowest (0.33) at +0.25 eV."]}, "run_times": {"this_property": ["Our DFT code, r²SCAN single point with density of states (22 atoms, 120 k-points, 770-point k-mesh for the density of states): 2.2 min on 16 vCPUs (AMD EPYC)."]}}